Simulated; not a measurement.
{"property": "cleavage", "host": "SiC", "host_structure": "wurtzite", "plane": "(0 0 0 1)", "series": ["The cleavage of wurtzite SiC", "The cleavage of wurtzite crystals on (0 0 0 1)"], "definition": "The work of separation is the energy to part the crystal at a cut, per unit area, and so is the sum of the two new faces' energies. The rigid one moves the two sides apart with no atom relaxed, and the traction is its slope with the opening. The cut is the one with the lowest relaxed work that was found in the plane's own cell, and the lowest work also counts any wider cell that was searched. Griffith's toughness is the stress intensity at which a sharp mode-I crack on this plane releases the lowest work, by anisotropic elasticity in plane strain. It is given as a range over the directions of the crack's front. It leaves out lattice trapping and plastic flow, so a ductile metal's real toughness is far higher. The z axis is the plane's normal, so a slab's upper face is (0 0 0 1).", "method": "r²SCAN in VASP 6.6.1 (a patched build), on 16 atoms that are 20.2 Å thick, in a cell of 3.07 × 3.07 Å at 60°, with about 12.5 Å of vacuum once they're apart. The learned potential PET-MAD ranked 3 cuts of the plane's own cell, and searched the lowest for other forms, in 62 relaxations from shakes and bursts of heat. It searched 1 doubled cell and the 2×2 one likewise, for reconstructions and stepped cuts, in 3528 more. r²SCAN then relaxed the starts that are listed, and every value and structure here is DFT's. No atom was added or removed, and a reconstruction of a longer period would be missed. Proposed forms in which a layer peels off were left out, since in a metastable crystal they begin another phase. So were clean faces on which the search's heat or hard shakes had put an atom on another element's site, or sunk one metal below another, which takes diffusion. The slab's middle, with 4 of its atoms, was held as in the crystal. The rest was relaxed on 64 k-points, and the energy is on 144 k-points, with Gaussian smearing of 0.1 eV and, where its faces differ, a dipole correction. A relaxation had that only if the slab has a gap and its two vacuum levels differ by over 1 eV. The closed cell has the same points in the plane, and its cut was opened by lengthening its third vector, with fewer points along that as it opens. All values are from plane waves to 600 eV and the PAW datasets Si and C_GW_new. Stresses were corrected for the basis's Pulay stress. Moments, parallel on each face, were tried on the atoms that lose bonds, in the rigid cut and in any low slab with a gap under 0.6 eV. A magnetic state is given if it's over 4 meV lower, so where moments are just setting in, a traction can be too high by a few per cent of the peak. PBEsol and r²SCAN+rVV10 repeated the key energies, and the traction at r²SCAN's peak, as single points on its structures, strained to their own lattices, but for r²SCAN+rVV10, which is on r²SCAN's. HSE06 repeated the relaxed work on the unstrained structures and 25 k-points, with r²SCAN's change to the finer mesh added. The other functionals had the starting moments of r²SCAN's magnetic states, and tried no others. Bader's charges are from critic2. Neighbours are listed out to 2.30 Å, or to 1.22 times the nearest one's distance if that is more, and gaps are those on the k-mesh. There is no spin–orbit coupling, zero-point motion or temperature.", "known_errors": "On the cases calculated so far, the main method missed its check against published measurements, most of them taken from abstracts or at second hand: Griffith's toughness was off by 31% (0.18 MPa√m) at the median of 37 measured planes of brittle crystals, and too low in 25, and the order was right in 92% of the pairs whose measurements differ by over 30%. The plane of lowest toughness was one that is seen to cleave most readily in 36 of 47 crystals. In a sample of planes, a finer k-mesh or a thicker slab moved the work by under 1%, but by 3% where a face reconstructs deeply. Single points in a second code, our DFT code, on the same structures gave most works within 2%, and all within about 4%. With dispersion a slab still attracts its images: twice the vacuum raised such functionals' works by up to 0.013 J/m², which is 3% of a layered crystal's. A harder search of the wider cells was then added wherever a wider form competes, except in metallic elements, but such a plane may have a still lower one. The traction is that of the cut of the lowest rigid work, and on the learned potential another cut's peak is over 10% lower in 4% of planes.", "doubts": ["Some of these results are doubtful; see the notes after them."], "rigid_work_of_separation_J_per_m2": {"r2SCAN": 7.58, "PBEsol": 7.98, "r2SCAN+rVV10": 8.03}, "relaxed_work_of_separation_J_per_m2": {"r2SCAN": 7.08, "PBEsol": 7.49, "r2SCAN+rVV10": 7.53, "HSE06": 7.33}, "agreement_on_the_lowest_work": "The methods span 0.45 J/m², or 6% of their mean size.", "peak_traction_GPa": {"r2SCAN": 57.6, "PBEsol": 55.8, "r2SCAN+rVV10": 58.4}, "agreement_on_the_traction": "The methods span 2.6 GPa, or 5% of their mean size.", "opening_at_the_peak_r2SCAN_ang": 0.53, "Griffith_toughness_r2SCAN_MPa_sqrt_m": [1.87, 1.87], "stiffness_along_the_normal_r2SCAN_GPa": 578, "cut": {"bonds_broken_in_the_cell": "1 Si–C of 1.90 Å", "outermost_atoms": "1 Si on the upper face and 1 C on the lower", "gap_between_its_atomic_planes_ang": 1.9, "bonds_broken_per_nm2": 12.2, "rigid_work_per_broken_bond_r2SCAN_eV": 3.87}, "perfect_crystal_r2SCAN": {"space_group": "P6_3mc (186)", "conventional_cell_to_which_the_indices_refer": {"a_ang": 3.074, "c_ang": 5.047, "gamma": 120.0}, "gap_eV": 2.65, "atoms": [{"element": "C", "neighbours_ang": "3 Si at 1.882, 1 Si at 1.897", "bader_charge_e": -2.77}, {"element": "Si", "neighbours_ang": "3 C at 1.882, 1 C at 1.897", "bader_charge_e": 2.77}]}, "rigid_opening_r2SCAN": {"columns": ["opening_ang", "energy_J_per_m2", "traction_GPa", "gap_eV", "largest_moment_muB"], "rows": ["0 | 0.0 | 0.0 | 2.65 | –", "0.15 | 0.292 | 35.0 | 2.55 | –", "0.3 | 0.955 | 51.2 | 2.32 | –", "0.45 | 1.774 | 57.0 | 2.08 | –", "0.53 | 2.233 | 57.6 | 1.98 | –", "0.6 | 2.635 | 57.2 | 1.89 | –", "0.8 | 3.744 | 53.3 | 1.44 | –", "1.05 | 4.986 | 45.9 | 0.93 | –", "1.4 | 6.276 | 24.8 | 0.73 | 0.29", "1.9 | 7.046 | 9.07 | 0.75 | 0.39", "2.6 | 7.409 | 2.77 | 0.5 | 0.43", "3.6 | 7.545 | 0.58 | 0.21 | 0.44", "apart | 7.577 | – | 0.0 | 0.44"]}, "starts_on_the_coarser_mesh_r2SCAN": [{"start": "the rigid cut", "work_J_per_m2": 8.68}, {"start": "a trial of moments", "work_J_per_m2": 7.08, "ended": "as the one given"}, {"start": "a shake of the best", "work_J_per_m2": 7.08}, {"start": "the potential's lowest", "cells": 4, "work_J_per_m2": 7.6}, {"start": "a trial of moments", "cells": 4, "work_J_per_m2": 7.32}, {"start": "the potential's lowest", "cells": 4, "cut": "another, which is stepped", "work_J_per_m2": 7.63}], "relaxed_slab_r2SCAN": {"slab_gap_eV": 0.0, "work_function_eV": {"upper_face": 5.27, "lower_face": 4.75}, "moment_muB_per_cell": 1.95, "outermost_atoms_of_the_upper_face": [{"element": "Si", "depth_ang": 0.0, "moved_outwards_ang": 0.0, "moved_sideways_ang": 0.0, "neighbours_ang": "3 C at 1.878", "bader_charge_e": 2.07, "moment_muB": 0.28}, {"element": "C", "depth_ang": 0.61, "moved_outwards_ang": 0.01, "moved_sideways_ang": 0.0, "neighbours_ang": "3 Si at 1.878, 1 Si at 1.908", "bader_charge_e": -2.73, "moment_muB": 0.08}], "outermost_atoms_of_the_lower_face": [{"element": "C", "depth_ang": 0.0, "moved_outwards_ang": -0.16, "moved_sideways_ang": 0.0, "neighbours_ang": "3 Si at 1.826", "bader_charge_e": -2.22, "moment_muB": 0.43}, {"element": "Si", "depth_ang": 0.43, "moved_outwards_ang": 0.04, "moved_sideways_ang": 0.0, "neighbours_ang": "3 C at 1.826, 1 C at 1.949", "bader_charge_e": 2.8, "moment_muB": -0.04}, {"element": "C", "depth_ang": 2.38, "moved_outwards_ang": -0.02, "moved_sideways_ang": 0.0, "neighbours_ang": "3 Si at 1.876, 1 Si at 1.949", "bader_charge_e": -2.69, "moment_muB": 0.1}], "structure": {"cell_ang": [[3.074, 0.0, 0.0], [1.537, 2.662, 0.0], [0.0, 0.0, 30.8]], "atoms_ang": ["C -1.537 0.887 6.412", "Si -1.537 -0.887 6.841", "C -1.537 -0.887 8.790", "Si -1.537 0.887 9.396", "C -1.537 0.887 11.299", "Si -1.537 -0.887 11.922", "C -1.537 -0.887 13.820", "Si -1.537 0.887 14.447", "C -1.537 0.887 16.344", "Si -1.537 -0.887 16.970", "C -1.537 -0.887 18.867", "Si -1.537 0.887 19.494", "C -1.537 0.887 21.392", "Si -1.537 -0.887 22.019", "C -1.537 -0.887 23.927", "Si -1.537 0.887 24.541"]}}, "notes_on_the_results": {"doubts": ["The cut's two faces differ, and charge or a field can pass between them through so thin a slab. The work may then depend on its thickness. The rigid cut has no gap, as is usual for a polar cut, whose work may be much lower with a stepped cut in a larger cell than was searched."]}, "run_times": ["r²SCAN relaxation of the crystal, in VASP (4 atoms): 147 s on 16 vCPUs (AMD EPYC).", "a search of cuts and their faces on the learned potential PET-MAD (16 atoms): 114 s on 16 vCPUs (Intel Xeon).", "r²SCAN relaxation of a slab, in VASP, 2 runs (16 atoms): 339 to 373 s each on 16 vCPUs (AMD EPYC).", "r²SCAN relaxation of a slab, from a shake, in VASP (16 atoms): 1,735 s on 16 vCPUs (Intel Xeon).", "r²SCAN single point of the closed cell, in VASP, 2 runs (16 atoms): 18 to 86 s each on 16 vCPUs (AMD EPYC).", "r²SCAN single point of a slab, in VASP, 4 runs (16 atoms): 413 to 1,418 s each on 16 vCPUs (AMD EPYC, Intel Xeon).", "r²SCAN single point of a partly opened cut, in VASP, 11 runs (16 atoms): 57 to 338 s each on 16 vCPUs (AMD EPYC, Intel Xeon).", "PBEsol relaxation of the crystal, in VASP (4 atoms): 32 s on 16 vCPUs (AMD EPYC).", "PBEsol single point of the closed cell, in VASP (16 atoms): 57 s on 16 vCPUs (AMD EPYC).", "PBEsol single point of a slab, in VASP, 4 runs (16 atoms): 114 to 180 s each on 16 vCPUs (AMD EPYC).", "PBEsol single point of a partly opened cut, in VASP (16 atoms): 30 s on 16 vCPUs (AMD EPYC).", "r²SCAN+rVV10 single point of the closed cell, in VASP (16 atoms): 64 s on 16 vCPUs (Intel Xeon).", "r²SCAN+rVV10 single point of a slab, in VASP, 4 runs (16 atoms): 325 to 574 s each on 16 vCPUs (AMD EPYC, Intel Xeon).", "r²SCAN+rVV10 single point of a partly opened cut, in VASP (16 atoms): 175 s on 16 vCPUs (Intel Xeon).", "HSE06 single point of the closed cell, in VASP (16 atoms): 139 s on 32 vCPUs (AMD EPYC).", "HSE06 single point of a slab, in VASP (16 atoms): 805 s on 32 vCPUs (AMD EPYC).", "a search of faces in a wider cell on the learned potential PET-MAD, 4 runs (32 to 64 atoms): 1,379 to 6,644 s each on 16 vCPUs (AMD EPYC).", "r²SCAN relaxation of a slab, in VASP, 4 runs (64 atoms): 1,472 to 4,218 s each on 32 vCPUs (AMD EPYC, Intel Xeon).", "r²SCAN trial of moments, in VASP, 2 runs (64 atoms): 1,842 to 2,516 s each on 32 vCPUs (AMD EPYC, Intel Xeon).", "r²SCAN phonons and stiffness of the unstrained crystal, in VASP (32 atoms): 774 s on 32 vCPUs (Intel Xeon)."]}